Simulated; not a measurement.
{"formula": "Th(CO3)2", "space_group": "C2/c", "property": "Bader charges", "method": {"name": "r²SCAN, with Bader's analysis of the density", "program": "our DFT code", "known_error": "In our tests on over 100 crystals, our DFT code's and VASP's mean charges of an element differed by 0.01 e in the median, and by about 0.3 e at most, in perchlorates, where our DFT code's match a calculation with all the electrons."}, "notes": ["A Bader charge is not an oxidation state: in a salt it's usually smaller, and in an alloy it also counts how the atoms share the space.", "Our own script averages the atoms' charges, and gives any maximum of the density on a bond between two like atoms of a non-metal or metalloid to those atoms.", "The values leave out spin–orbit coupling.", "The remaining notes are on the crystal's structure and ground state.", "The gap in r²SCAN is typically 20 to 30% too narrow, by our tests."], "values": {"mean_charges_e": {"Th": 2.97, "C": 2.4, "O": -1.3}, "mean_basin_volumes_Å3": {"Th": 16.6, "C": 3.1, "O": 13.9}}, "structure": {"cell": {"a": 10.187, "b": 7.463, "c": 6.897, "beta": 125.74}, "sites": [["Th", "4e", 0, 0.1852, 0.25], ["C", "8f", 0.2239, 0.4444, 0.1364], ["O", "8f", 0.1144, 0.3324, 0.0738], ["O", "8f", 0.1279, 0.0742, 0.6778], ["O", "8f", 0.199, 0.4117, 0.5143]], "relaxed_in": "r²SCAN", "starting_structure": "a guess, made by putting other elements into another crystal's structure, and relaxing or resizing it with learned potentials"}, "ground_state": {"method": "r²SCAN", "program": "our DFT code", "energy_above_hull_meV_per_atom": 0, "magnetic_order": "none"}, "run_times": {"this_property": ["Our DFT code, r²SCAN single point with Bader charges (18 atoms, 192 k-points): 12 s on 16 vCPUs (Intel Xeon)."]}}